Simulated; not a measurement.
{"property": "nucleation of a metal on a surface: a small cluster, flat against heaped", "metal": "Rh", "atoms": 4, "substrate": "hydroxylated α-Al₂O₃(0001), with 15.3 bridging OH per nm²", "series": ["Rh clusters on hydroxylated α-Al₂O₃(0001), with 15.3 bridging OH per nm², by the number of atoms", "Clusters of 4 atoms on hydroxylated α-Al₂O₃(0001), with 15.3 bridging OH per nm², by the metal", "Clusters of 4 Rh atoms, by the substrate"], "slab": "The slab was cut from the bulk crystal, with 4 Al–O₃–Al layers, of which the lowest is held. Each outer Al was replaced by three H. Its back is bare and relaxed. Its cell has 154 atoms.", "method": "Plane-wave PAW DFT, with a dipole correction, a 2×2 k-mesh and 0.03 eV of Gaussian smearing, from which the energies are extrapolated to none. r²SCAN+rVV10 (cutoff 570 eV) chose the structures. PBEsol (510 eV) and rev-vdW-DF2 (510 eV) relaxed those again wherever they give a value, with no wider search. All are on r²SCAN+rVV10's lattice. HSE06+D3(BJ) (510 eV) gives single points on r²SCAN+rVV10's structures. In the DFT code each final energy had a search for lower electronic states with collinear spins, which doesn't try every magnetic order. There is no spin–orbit, zero-point or thermal term, and no vibrations were calculated. The free atom is in each method's lowest state, which needn't be the real atom's.", "search": "The learned potentials PET-MAD-S v1.6.0 and PET-OMat-S v1.0.0 (with D3) and a third one relaxed 530 random, grown and altered starts, and any that split or came within 4.3 Å of its periodic image was dropped. r²SCAN+rVV10 at 450 eV on a 1×1 k-mesh shifted off Γ began to relax 18 of their low structures, and went on with 7, of which 3 had the full settings. A potential also chose some of the relaxations' steps, but every structure here ends on DFT's own forces (at most 0.06 eV/Å, or 0.08 in the other relaxed methods). In PBEsol the lone adatom is a lower one, at another site or spin than the one that is printed, from a separate search for its diffusion in the same cell. The clusters had no such search, so that is left out of the agreement on the binding's sign.", "definitions": "A cluster is heaped if an atom sits on top of others, or stands over 1.2 Å above one and clearly further from the slab, so an upright one counts. Any other is called flat, and can be tilted, puckered or even three-dimensional. Either may be a saddle. One under which a bond of the slab has parted counts apart, as reacted. Reactions, alloying and defects weren't searched for. But for their difference, the energies are of the lower of flat and heaped, and a positive binding is a gain.", "known_errors": "This method missed our own marks against measurements. In r²SCAN+rVV10, dimers' binding on metals had a median error of 47% (0.09 eV; always guessing the measured median gives 34%), too strong in 6 of 14, with the right sign in 10 of 11 changes over 0.1 eV. Lone atoms' binding, nearly all on metals, had a median error of 26% (0.53 eV; always guessing the measured median gives 15%), too strong in 21 of 26, with the right sign in 48 of 62 changes over 0.1 eV. Whether the flat cluster of six is the lower gave the observed wetting in 50 of 59 pairs, and wrongly said 'wets' in 9 and 'does not wet' in 0, while guessing that metals alone are wetted gets 50. No nitride, silica or passivated face was among these. A search of twice the effort from another seed, on 25 random pairs of this sort, ended over 0.1 eV lower for 8 of 129 structures and as much higher for 1 (by at most 1.2 eV, or 11% of that one's binding against free atoms). It found 6 forms that the first hadn't, and missed 3. With a denser mesh (and a metal one layer thicker) or a wider sheet, the binding per atom of 12 clusters of four against free atoms moved by at most 0.09 eV (2%). Heaped less flat moved by at most 0.11 eV (10% of its mean size), but for one case whose new search missed the lowest heap, by 2.0 eV.", "doubts": ["Some of these results are doubtful; see the notes after them."], "energies_eV": {"binding per atom, against lone adatoms": {"r²SCAN+rVV10": 1.79, "PBEsol": 1.96, "rev-vdW-DF2": 1.84, "HSE06+D3(BJ)": 1.35}, "binding of the last atom, against a lone adatom": {"r²SCAN+rVV10": 2.83, "PBEsol": 2.98, "rev-vdW-DF2": 2.8}, "energy per atom over the bulk metal": {"r²SCAN+rVV10": 2.89, "PBEsol": 3.12, "rev-vdW-DF2": 2.9}, "binding per atom, against free atoms": {"r²SCAN+rVV10": 2.9, "PBEsol": 3.55, "rev-vdW-DF2": 3.21, "HSE06+D3(BJ)": 2.4}, "binding against two clusters, of 2 and 2 atoms": {"r²SCAN+rVV10": 3.54, "PBEsol": 3.88, "rev-vdW-DF2": 3.41, "HSE06+D3(BJ)": 2.88}}, "agreement_on_the_sign": {"binding per atom, against lone adatoms": "all 3 methods agree"}, "forms_not_found": {"flat": "Of the flat structures that r²SCAN+rVV10 followed, 7 became heaped."}, "structures_in_r²SCAN+rVV10": {"surface_cell_ang": [[12.58, 0.0], [-6.29, 10.89]], "heaped": {"shape": "three-dimensional", "raised_atoms": 2, "distances_between_neighbours_ang": [2.42, 2.42, 2.42, 2.43, 2.58, 2.97], "each_atom's_nearest_in_the_slab_ang": ["H 2.25, O 2.26, H 2.48", "H 2.82", "O 2.27, H 2.36, H 2.60", "H 2.64"], "heights_over_the_clean_slab's_highest_atom_but_H_ang": [2.14, 3.63, 2.13, 3.45], "largest_move_of_a_slab_atom_but_H_ang": 0.1, "bader_charge_e": 0.01, "atoms'_Hirshfeld_moments_muB": [1.5, 1.5, 1.5, 1.5], "moment_of_the_cell_muB": 6.0, "highest_filled_and_lowest_empty_level_on_the_mesh_from_the_vacuum_eV": [-3.58, -3.19], "binding_within_the_cluster_lifted_off_and_frozen_eV": 9.27, "binding_of_that_frozen_cluster_to_the_slab_eV": 2.32, "distance_to_its_periodic_image_ang": 9.8, "atoms_from_its_middle_ang": ["Rh 1.17 0.93 -0.70", "Rh 0.80 -0.94 0.79", "Rh -1.09 -1.00 -0.71", "Rh -0.87 1.01 0.61"], "nearest_slab_atoms_ang": ["H -0.64 1.21 -2.01", "O 1.81 1.55 -2.77", "O -1.70 -1.47 -2.84", "H -0.97 -0.85 -3.06", "H 1.16 -1.19 -1.99", "H -3.04 0.32 -1.99", "H 2.57 2.18 -2.75", "H 0.34 3.34 -1.98", "H 0.34 -3.24 -1.99", "O -0.76 1.17 -2.98", "O 1.06 -1.06 -2.95", "H 3.89 -0.26 -1.98", "Al 2.22 0.05 -3.77"]}}, "states_in_HSE06+D3(BJ)": {"heaped": {"moment_of_the_cell_muB": 6.0, "highest_filled_and_lowest_empty_level_on_the_mesh_from_the_vacuum_eV": [-4.03, -2.58]}, "clean slab": {"band_edges_from_the_vacuum_on_a_3x3_mesh_through_Gamma_eV": [-6.32, -0.63]}}, "lone_adatom": {"binding_against_the_free_atom_eV": {"r²SCAN+rVV10": 1.11, "PBEsol": 1.59, "rev-vdW-DF2": 1.37, "HSE06+D3(BJ)": 1.06}, "in_r²SCAN+rVV10": {"each_atom's_nearest_in_the_slab_ang": ["O 2.09, H 2.30"], "heights_over_the_clean_slab's_highest_atom_but_H_ang": [2.0], "largest_move_of_a_slab_atom_but_H_ang": 0.07, "bader_charge_e": -0.02, "atoms'_Hirshfeld_moments_muB": [1.0], "moment_of_the_cell_muB": 1.0, "highest_filled_and_lowest_empty_level_on_the_mesh_from_the_vacuum_eV": [-3.63, -2.5]}}, "free_atom's_unpaired_electrons": {"r²SCAN+rVV10": 3.0, "PBEsol": 3.0, "rev-vdW-DF2": 3.0, "HSE06+D3(BJ)": 3.0}, "bulk_metal_cohesive_energy_eV": {"r²SCAN+rVV10": 5.79, "PBEsol": 6.67, "rev-vdW-DF2": 6.11}, "clean_slab_in_r²SCAN+rVV10": {"band_edges_from_the_vacuum_on_a_3x3_mesh_through_Gamma_eV": [-5.57, -0.57]}, "other_runs": "Those of the lone adatom, the clean slab and the other references are in this pair's record of two atoms, and each smaller cluster's in its own.", "notes_on_the_results": {"doubts": ["The lone adatom is only metastable. A separate search found one that stretches or opens a bond of the surface, and is more strongly bound by 0.12 eV in PBEsol (7% of its binding) and 0.44 eV in r²SCAN+rVV10 (28% of its binding)."]}, "run_times": ["relaxations with a learned potential, and not DFT, 5 runs (158 atoms): 1 to 27 s each on one shared H100.", "search for a cluster's structures on the learned potential PET-MAD-S v1.6.0 (158 atoms): 1,683 s on 8 vCPUs (AMD EPYC).", "search for a cluster's structures on the learned potential PET-OMat-S v1.0.0 (158 atoms): 3,067 s on 8 vCPUs (AMD EPYC).", "r²SCAN+rVV10 points of a first look at a cluster, in the DFT code, 6 runs (158 atoms): 207 to 439 s each on 8 vCPUs (AMD EPYC).", "r²SCAN+rVV10 points of a first look at a cluster (first steps chosen on PET-MAD-S v1.6.0, corrected to them), in the DFT code, 5 runs (158 atoms): 196 to 444 s each on 8 vCPUs (AMD EPYC, Intel Xeon).", "r²SCAN+rVV10 points of a first look at a cluster (first steps chosen on PET-OMat-S v1.0.0, corrected to them), in the DFT code, 7 runs (158 atoms): 241 to 405 s each on 8 vCPUs (AMD EPYC).", "r²SCAN+rVV10 points that relax a cluster (first steps chosen on PET-OMat-S v1.0.0, corrected to them), in the DFT code, 3 runs (158 atoms): 365 to 575 s each on 8 vCPUs (AMD EPYC).", "r²SCAN+rVV10 points that relax a cluster, in the DFT code, 4 runs (158 atoms): 153 to 1,195 s each on 8 vCPUs (AMD EPYC).", "r²SCAN+rVV10 points that relax a cluster, with the search for lower states (first steps chosen on PET-OMat-S v1.0.0, corrected to them), in the DFT code (158 atoms): 4,385 s on 16 vCPUs (Intel Xeon).", "r²SCAN+rVV10 points that relax a cluster, with the search for lower states, in the DFT code, 2 runs (158 atoms): 916 to 1,070 s each on 16 vCPUs (AMD EPYC).", "PBEsol points that relax a cluster, with the search for lower states, in the DFT code (158 atoms): 587 s on 16 vCPUs (AMD EPYC).", "rev-vdW-DF2 points that relax a cluster, with the search for lower states, in the DFT code (158 atoms): 557 s on 16 vCPUs (AMD EPYC).", "HSE06+D3(BJ) single point of a cluster on its slab, with the search for lower states, in the DFT code (158 atoms): 229 s on one H200.", "r²SCAN+rVV10 single points of a cluster lifted off its slab, with the search for lower states, in the DFT code (4 atoms): 413 s on 8 vCPUs (Intel Xeon)."]}